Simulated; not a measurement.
{"material": "Im-3m Nb(110) on R3c ZnSnO₃(11-20)", "family": "metals on semiconductors and insulators", "design": {"substrate": "ZnSnO3", "film": "Nb", "fit": 1}, "method": "One abrupt interface between two stoichiometric slabs in vacuum, at 0 K, with the film strained to the substrate. Indices are on the axes of each space group's standard setting. Each crystal was relaxed beforehand in r²SCAN+rVV10 in VASP. The learned potential PET-MAD ranked its faces and endings, and with D3 chose the arrangement, and but for magnetic metals and some other magnets set the film's thinning and inner displacements and each slab's far face, which DFT holds as they are. r²SCAN+rVV10 in our DFT code (PAW, 480 eV, dipole correction) relaxed up to 6 Å on each side of the interface, and the same atoms of each slab alone, for up to three pairs of endings. The values are those of the pair with the highest work of separation less the cost of its two cuts, which is the potential's less what the bare slabs gain in DFT. Band edges are those of the unstrained bulk crystals in HSE06, plus any spin–orbit shift from r²SCAN in VASP, lined up by the atoms' potentials in each slab's middle, and followed to the interface along any field there.", "check_against_measurements": {"summary": "The barriers were compared with published measurements on 249 pairs, whatever face was measured and with a pair's two barriers related by its measured gap, and were 0.45 eV off for electrons and 0.53 for holes (root mean square), with the largest misses on wide gaps. Their differences between two substrates under one metal beat predicting none, though for electrons only narrowly without the gaps of over 5 eV, but those between two metals on one substrate didn't: they were 0.44 eV off against 0.38, though 70% of those measured at 0.2 eV or more had the right sign. The works were compared with those of 62 pairs, mostly from liquid drops on ceramics or glass and then raised by 28% (the median by which the solid metals' calculated surface energies exceed their liquids' measured surface tensions), and were 0.76 J/m² too high on average, most of all on nitrides, SiC and diamond, and their differences were worse than predicting none (1.04 against 0.54 J/m²). The dipole is unchecked. Where two metals' barriers were calculated to differ by 0.65 eV or more, the measured difference was typically a third of that, so a ranking of metals is the calculation's, and may not hold in real contacts. The 25 electron barriers that were calculated at 0.6 eV or less, with 1.5 eV or more for holes, were 0.5 eV too low on average. About a fifth of the library was added after this comparison: most of its magnets, ordered alloys and semimetals, every crystal of over 24 atoms, and those with Pr, Nd or a noble gas. Eleven electron barriers with those metals, seven of them Cr's, were then 0.77 eV off, or 0.43 without Cr on BN, which was 2.2 eV too low. Three more were stopped unfinished.", "properties": {"electron barrier": {"bar": "missed, with an error in a change of substrate of 0.63 eV, against a bar of 0.40 and 1.31 for predicting no change", "least_change_taken_as_resolved": "0.65 eV"}, "hole barrier": {"bar": "missed, with an error in a change of substrate of 0.80 eV, against a bar of 0.40 and 1.71 for predicting no change", "least_change_taken_as_resolved": "0.8 eV"}}, "failed": {"a barrier's change between two metals on one substrate": "an error of 0.44 eV, against a bar of 0.40 and 0.38 for predicting no change", "work of separation": "an error in a change of 1.04 J/m², against a bar of 0.45 and 0.54 for predicting no change"}}, "known_limit": "Against measurements of liquid metals on crystals with a gap, this method's works of separation did worse than predicting no change. They are those of ideal, clean faces, and can be many times the measured ones, above all on diamond, SiC and nitrides. Our DFT code often warns that a k-mesh, which is shifted off Γ, lacks the crystal's symmetry. For 107 bulk crystals with that warning, the HSE06 gaps were within 0.1 eV of VASP's. Its effect on the slabs is untested.", "warnings": ["Nothing tests how far the two crystals would react in time, or whether this interface could be grown. Other faces, endings or oxygen contents can give very different values."], "caution": "Some of these results are doubtful; see the notes after them.", "substrate": {"formula": "ZnSnO3", "space_group": "R3c", "lattice_lengths_A": [5.268, 5.268, 13.991], "face": "(11-20)", "cells_in_the_ending": 1, "outer_planes_before_relaxing": "O₃, Zn₂Sn₂ at 1.0 Å, O₃ at 1.9 Å, O₃ at 2.8 Å", "on_the_relaxed_bare_face": "each element's outermost atom lies at a depth of 0.0 Å for O, 0.9 Å for Zn and 1.1 Å for Sn", "hse06_gap_eV": 3.15, "r2scan_rvv10_gap_without_spin_orbit_coupling_eV": 1.97, "spin_orbit_coupling_included": true, "bare_ionisation_energy_eV": 8.78, "bare_electron_affinity_eV": 5.64}, "film": {"formula": "Nb", "space_group": "Im-3m", "lattice_lengths_A": [3.294, 3.294, 3.294], "face": "(110)", "cells_in_the_ending": 1, "outer_planes_before_relaxing": "Nb, Nb at 2.3 Å", "note": "The lattice lengths are the unstrained crystal's, and the bare levels the strained film's.", "bare_work_function_eV": 4.66}, "fit": "11 cells of Nb(110) on 2 of ZnSnO₃(11-20), with [1-13] along [1-10-1], in 85.1 Å² and 195 atoms; the film is strained by +4.6% and −3.6% in the plane and +0.3% along its normal", "values": {"electron_barrier_eV": -0.32, "hole_barrier_eV": 3.46, "work_of_separation_J_per_m2": 4.2, "shortest_distance_across_A": 2.06, "interface_dipole_eV": -0.66}, "standard_errors": {"electron_barrier_eV": 0.32, "hole_barrier_eV": 0.32, "interface_dipole_eV": 0.32}, "definitions": {"electron_barrier_eV": "The substrate's conduction edge less the Fermi level.", "hole_barrier_eV": "The Fermi level less the substrate's valence edge.", "work_of_separation_J_per_m2": "The energy to part the interface into two relaxed slabs, with the film still strained.", "shortest_distance_across_A": "The shortest distance between an atom of the substrate and one of the film.", "interface_dipole_eV": "How far joining raises the film's levels against the substrate's, from where a common vacuum level puts them.", "standard_errors": "Rough allowances for tied endings, a field in a slab, charge in r²SCAN's bands or a semimetal's gap on the k-mesh. They aren't statistical, and leave out the method's own error."}, "search": ["the learned potential PET-MAD, with D3's dispersion, relaxed 32 placings, and has a work of separation of 4.21 J/m² for this one", "ZnSnO₃ ends, before relaxing and in one cell of its face, in O₃, Zn₂Sn₂ at 1.0 Å, O₃ at 1.9 Å, O₃ at 2.8 Å"], "other_endings": [], "bonding": "shortest distance across 2.06 Å (Nb–O, the film's atom first); contacts within 1.17 times their covalent radii and 0.7 Å of both atoms' shortest: Nb–O 22.3 per nm² at 2.06–2.28 Å, Nb–Zn 1.2 per nm² at 2.75 Å", "structure": {"cell_A": [[5.568, 0.0, 0.0], [1.168, 15.285, 0.0], [0.0, 0.0, 43.2]], "symbols": "O O O Zn Zn Sn Sn O O O O O O Zn Zn Sn Sn O O O O O O Zn Zn Sn Sn O O O O O O Zn Zn Sn Sn O O O O O O Zn Zn Sn Sn O O O O O O Zn Zn Sn Sn O O O O O O Zn Zn Sn Sn O O O O O O Zn Zn Sn Sn O O O O O O Zn Zn Sn Sn O O O O O O Zn Zn Sn Sn O O O O O O Zn Zn Sn Sn O O O O O O Zn Zn Sn Sn O O O O O O Zn Zn Sn Sn O O O O O O Zn Zn Sn Sn O O O Nb Nb Nb Nb Nb Nb Nb Nb Nb Nb Nb Nb Nb Nb Nb Nb Nb Nb Nb Nb Nb Nb Nb Nb Nb Nb Nb Nb Nb Nb Nb Nb Nb Nb Nb Nb Nb Nb Nb Nb Nb Nb Nb Nb Nb Nb Nb Nb Nb Nb Nb Nb Nb Nb Nb", "substrate_atoms": 140, "positions_from_the_learned_potential_A": [[4.34, 4.9, 7.17], [0.67, 2.05, 7.47], [2.63, 7.43, 7.54], [0.68, 7.74, 8.18], [5.42, 3.66, 8.05], [2.41, 1.66, 8.37], [2.92, 5.56, 8.29], [2.57, 3.58, 8.99], [0.97, 5.89, 8.97], [4.17, 0.98, 9.16], [1.39, 0.93, 9.98], [3.76, 5.89, 10.1], [5.27, 3.55, 10.1], [3.11, 3.84, 10.89], [3.41, 7.62, 10.94], [5.67, 5.47, 10.81], [5.32, 1.67, 10.88], [5.53, 7.38, 11.61], [3.46, 2.05, 11.71], [1.68, 4.78, 11.9], [4.46, 4.78, 12.47], [0.67, 2.05, 12.67], [2.76, 7.38, 12.76], [6.15, 7.64, 13.51], [5.86, 3.82, 13.51], [2.55, 1.66, 13.51], [2.84, 5.48, 13.51], [2.47, 3.56, 14.26], [0.96, 5.88, 14.36], [4.16, 0.96, 14.55], [1.38, 0.96, 15.11], [3.74, 5.88, 15.3], [5.25, 3.56, 15.39], [3.08, 3.82, 16.14], [3.37, 7.64, 16.14], [5.63, 5.48, 16.14], [5.33, 1.66, 16.14], [5.55, 7.38, 16.9], [3.45, 2.05, 16.99], [1.67, 4.78, 17.18], [4.46, 4.78, 17.74], [0.67, 2.05, 17.93], [2.76, 7.38, 18.03], [6.15, 7.64, 18.78], [5.86, 3.82, 18.78], [2.55, 1.66, 18.78], [2.84, 5.48, 18.78], [2.47, 3.56, 19.53], [0.96, 5.88, 19.62], [4.15, 0.96, 19.87], [1.37, 0.97, 20.39], [3.74, 5.81, 20.62], [5.3, 3.57, 20.68], [3.06, 3.84, 21.42], [3.35, 7.61, 21.37], [5.7, 5.45, 21.42], [5.36, 1.68, 21.44], [5.5, 7.37, 22.12], [3.51, 2.1, 22.33], [1.79, 4.86, 22.63], [4.68, 4.85, 23.08], [0.76, 2.13, 23.21], [2.75, 7.52, 23.29], [0.73, 7.61, 23.8], [0.41, 3.84, 24.22], [2.62, 1.57, 24.09], [3.12, 5.57, 24.14], [3.39, 3.38, 25.05], [1.08, 6.94, 25.53], [5.28, 1.25, 25.53], [4.93, 12.54, 7.17], [1.25, 9.69, 7.47], [3.21, 15.07, 7.54], [0.09, 0.1, 8.18], [6.0, 11.3, 8.05], [2.99, 9.31, 8.37], [3.5, 13.2, 8.29], [3.16, 11.22, 8.99], [1.55, 13.53, 8.97], [4.76, 8.63, 9.16], [1.98, 8.57, 9.98], [4.35, 13.53, 10.1], [5.85, 11.2, 10.1], [3.69, 11.49, 10.89], [4.0, 15.26, 10.94], [6.25, 13.11, 10.81], [5.91, 9.32, 10.88], [6.12, 15.02, 11.61], [4.04, 9.7, 11.71], [2.26, 12.43, 11.9], [5.04, 12.43, 12.47], [1.25, 9.7, 12.67], [3.35, 15.02, 12.76], [6.74, 15.28, 13.51], [6.44, 11.46, 13.51], [3.13, 9.31, 13.51], [3.43, 13.13, 13.51], [3.05, 11.2, 14.26], [1.54, 13.52, 14.36], [4.75, 8.61, 14.55], [1.96, 8.61, 15.11], [4.33, 13.52, 15.3], [5.84, 11.2, 15.39], [3.66, 11.46, 16.14], [3.95, 15.28, 16.14], [6.21, 13.13, 16.14], [5.92, 9.31, 16.14], [6.13, 15.02, 16.9], [4.04, 9.7, 16.99], [2.26, 12.43, 17.18], [5.04, 12.43, 17.74], [1.25, 9.7, 17.93], [3.35, 15.02, 18.03], [6.74, 15.28, 18.78], [6.44, 11.46, 18.78], [3.13, 9.31, 18.78], [3.43, 13.13, 18.78], [3.05, 11.2, 19.53], [1.54, 13.52, 19.62], [4.72, 8.56, 19.81], [1.94, 8.6, 20.38], [4.33, 13.49, 20.59], [5.85, 11.21, 20.65], [3.66, 11.52, 21.36], [3.97, 15.28, 21.34], [6.23, 13.1, 21.43], [5.87, 9.32, 21.34], [6.06, 15.02, 22.23], [3.96, 9.72, 22.14], [2.23, 12.34, 22.49], [5.02, 12.39, 23.01], [1.01, 9.62, 23.26], [3.16, 14.97, 23.15], [0.07, 0.04, 23.98], [5.79, 11.13, 24.35], [3.03, 9.51, 23.93], [3.37, 13.13, 24.0], [2.96, 11.82, 26.93], [6.0, 14.01, 25.5], [4.26, 8.18, 25.72], [5.44, 5.54, 36.03], [1.45, 6.24, 33.8], [5.45, 5.54, 31.44], [1.43, 6.19, 29.09], [5.55, 5.55, 26.71], [6.16, 8.32, 36.03], [2.17, 9.02, 33.8], [6.16, 8.32, 31.44], [2.17, 8.99, 29.13], [5.98, 8.29, 26.93], [3.01, 6.93, 36.03], [4.59, 7.63, 33.8], [3.02, 6.93, 31.44], [4.56, 7.58, 29.15], [3.0, 6.83, 26.76], [1.31, 11.1, 36.03], [2.88, 11.8, 33.8], [1.32, 11.1, 31.44], [2.91, 11.83, 29.06], [1.08, 10.88, 26.92], [3.73, 9.71, 36.03], [5.31, 10.41, 33.8], [3.74, 9.71, 31.44], [5.29, 10.4, 29.18], [3.65, 9.81, 26.79], [2.02, 13.88, 36.03], [3.6, 14.58, 33.8], [2.03, 13.88, 31.44], [3.6, 14.62, 29.11], [2.08, 13.76, 26.76], [4.45, 12.49, 36.03], [6.03, 13.19, 33.8], [4.46, 12.49, 31.44], [6.04, 13.21, 29.07], [4.81, 12.66, 26.6], [1.58, 1.37, 36.03], [3.15, 2.07, 33.8], [1.58, 1.38, 31.44], [3.12, 2.11, 29.06], [1.42, 1.32, 26.78], [5.17, 15.27, 36.03], [5.58, 0.68, 33.8], [5.18, 15.27, 31.44], [5.57, 0.69, 29.07], [4.0, 0.17, 26.78], [2.29, 4.15, 36.03], [3.87, 4.85, 33.8], [2.3, 4.15, 31.44], [3.86, 4.82, 29.06], [2.19, 4.03, 26.66], [4.72, 2.76, 36.03], [0.73, 3.46, 33.8], [4.73, 2.76, 31.44], [0.7, 3.46, 29.09], [4.68, 2.9, 26.67]], "relaxed_positions_A": [[4.34, 4.9, 7.17], [0.67, 2.05, 7.47], [2.63, 7.43, 7.54], [0.68, 7.74, 8.18], [5.42, 3.66, 8.05], [2.41, 1.66, 8.37], [2.92, 5.56, 8.29], [2.57, 3.58, 8.99], [0.97, 5.89, 8.97], [4.17, 0.98, 9.16], [1.39, 0.93, 9.98], [3.76, 5.89, 10.1], [5.27, 3.55, 10.1], [3.11, 3.84, 10.89], [3.41, 7.62, 10.94], [5.67, 5.47, 10.81], [5.32, 1.67, 10.88], [5.53, 7.38, 11.61], [3.46, 2.05, 11.71], [1.68, 4.78, 11.9], [4.46, 4.78, 12.47], [0.67, 2.05, 12.67], [2.76, 7.38, 12.76], [6.15, 7.64, 13.51], [5.86, 3.82, 13.51], [2.55, 1.66, 13.51], [2.84, 5.48, 13.51], [2.47, 3.56, 14.26], [0.96, 5.88, 14.36], [4.16, 0.96, 14.55], [1.38, 0.96, 15.11], [3.74, 5.88, 15.3], [5.25, 3.56, 15.39], [3.08, 3.82, 16.14], [3.37, 7.64, 16.14], [5.63, 5.48, 16.14], [5.33, 1.66, 16.14], [5.55, 7.38, 16.9], [3.45, 2.05, 16.99], [1.67, 4.78, 17.18], [4.46, 4.78, 17.74], [0.67, 2.05, 17.93], [2.76, 7.38, 18.03], [6.15, 7.64, 18.78], [5.86, 3.82, 18.78], [2.55, 1.66, 18.78], [2.84, 5.48, 18.78], [2.47, 3.56, 19.53], [0.96, 5.88, 19.62], [4.15, 0.96, 19.85], [1.36, 0.97, 20.37], [3.75, 5.85, 20.59], [5.27, 3.57, 20.67], [3.07, 3.83, 21.41], [3.33, 7.61, 21.4], [5.68, 5.46, 21.42], [5.34, 1.68, 21.43], [5.5, 7.38, 22.11], [3.47, 2.08, 22.3], [1.8, 4.87, 22.54], [4.65, 4.88, 23.08], [0.71, 2.16, 23.18], [2.75, 7.51, 23.3], [0.71, 7.64, 23.81], [0.31, 3.82, 24.27], [2.58, 1.65, 24.1], [3.03, 5.53, 24.13], [3.61, 3.35, 25.03], [1.1, 6.89, 25.5], [5.28, 1.19, 25.54], [4.93, 12.54, 7.17], [1.25, 9.69, 7.47], [3.21, 15.07, 7.54], [0.09, 0.1, 8.18], [6.0, 11.3, 8.05], [2.99, 9.31, 8.37], [3.5, 13.2, 8.29], [3.16, 11.22, 8.99], [1.55, 13.53, 8.97], [4.76, 8.63, 9.16], [1.98, 8.57, 9.98], [4.35, 13.53, 10.1], [5.85, 11.2, 10.1], [3.69, 11.49, 10.89], [4.0, 15.26, 10.94], [6.25, 13.11, 10.81], [5.91, 9.32, 10.88], [6.12, 15.02, 11.61], [4.04, 9.7, 11.71], [2.26, 12.43, 11.9], [5.04, 12.43, 12.47], [1.25, 9.7, 12.67], [3.35, 15.02, 12.76], [6.74, 15.28, 13.51], [6.44, 11.46, 13.51], [3.13, 9.31, 13.51], [3.43, 13.13, 13.51], [3.05, 11.2, 14.26], [1.54, 13.52, 14.36], [4.75, 8.61, 14.55], [1.96, 8.61, 15.11], [4.33, 13.52, 15.3], [5.84, 11.2, 15.39], [3.66, 11.46, 16.14], [3.95, 15.28, 16.14], [6.21, 13.13, 16.14], [5.92, 9.31, 16.14], [6.13, 15.02, 16.9], [4.04, 9.7, 16.99], [2.26, 12.43, 17.18], [5.04, 12.43, 17.74], [1.25, 9.7, 17.93], [3.35, 15.02, 18.03], [6.74, 15.28, 18.78], [6.44, 11.46, 18.78], [3.13, 9.31, 18.78], [3.43, 13.13, 18.78], [3.05, 11.2, 19.53], [1.54, 13.52, 19.62], [4.73, 8.58, 19.78], [1.93, 8.6, 20.37], [4.34, 13.5, 20.57], [5.85, 11.21, 20.64], [3.66, 11.52, 21.37], [3.95, 15.29, 21.37], [6.23, 13.1, 21.44], [5.85, 9.32, 21.34], [6.06, 15.02, 22.22], [3.94, 9.7, 22.13], [2.25, 12.38, 22.49], [5.01, 12.38, 22.98], [1.0, 9.63, 23.25], [3.18, 15.0, 23.17], [0.07, 0.04, 23.98], [5.72, 11.09, 24.38], [3.03, 9.51, 23.95], [3.41, 13.16, 24.01], [2.99, 11.77, 26.89], [6.05, 13.98, 25.5], [4.32, 8.13, 25.66], [5.45, 5.53, 36.05], [1.46, 6.23, 33.81], [5.46, 5.53, 31.46], [1.43, 6.17, 29.1], [5.53, 5.54, 26.74], [6.17, 8.31, 36.05], [2.18, 9.01, 33.81], [6.18, 8.31, 31.46], [2.16, 8.96, 29.15], [6.01, 8.25, 26.9], [3.02, 6.92, 36.05], [4.6, 7.62, 33.81], [3.03, 6.92, 31.46], [4.56, 7.58, 29.16], [2.99, 6.91, 26.76], [1.32, 11.09, 36.05], [2.9, 11.78, 33.81], [1.33, 11.09, 31.46], [2.94, 11.79, 29.09], [1.12, 10.85, 26.94], [3.74, 9.7, 36.05], [5.32, 10.4, 33.81], [3.75, 9.7, 31.46], [5.3, 10.37, 29.21], [3.73, 9.78, 26.77], [2.04, 13.87, 36.05], [3.61, 14.56, 33.81], [2.05, 13.87, 31.46], [3.63, 14.62, 29.13], [2.14, 13.76, 26.81], [4.46, 12.48, 36.05], [6.04, 13.17, 33.81], [4.47, 12.48, 31.46], [6.09, 13.19, 29.11], [4.84, 12.63, 26.61], [1.59, 1.36, 36.05], [3.16, 2.06, 33.81], [1.6, 1.36, 31.46], [3.14, 2.1, 29.12], [1.48, 1.3, 26.76], [5.18, 15.26, 36.05], [5.59, 0.67, 33.81], [5.19, 15.26, 31.46], [5.58, 0.7, 29.14], [4.05, 0.11, 26.81], [2.3, 4.14, 36.05], [3.88, 4.84, 33.81], [2.31, 4.14, 31.46], [3.87, 4.81, 29.07], [2.22, 4.01, 26.63], [4.73, 2.75, 36.05], [0.74, 3.45, 33.81], [4.74, 2.75, 31.46], [0.72, 3.46, 29.11], [4.71, 2.86, 26.73]], "largest_force_eV_per_A": 0.075}, "notes_on_the_results": {"warnings": ["The Fermi level has reached r²SCAN's own conduction band, whose carriers hold it back, so the barriers are less sure. The edges are read just behind the relaxed atoms.", "A negative barrier's size isn't reliable, since the edges were corrected after the charge had settled, and the k-mesh misses the band's extremum. It means that there is little or no barrier, and that the other is about the gap.", "The joined cell has rearranged, moving an atom of O in ZnSnO₃ by 2.2 Å, and another search could end elsewhere.", "The crystals have begun to react or mix, and the values include that. These atoms have lost at least half of their shortest bonds to their own crystal, and are bonded to the other: 4 O of ZnSnO₃ (from Sn to Nb) and 1 O of ZnSnO₃ (from Zn to Nb)."]}, "run_times": ["structure search with the learned potential PET-MAD and D3 (195 atoms): 424 s on 16 vCPUs (AMD EPYC).", "r²SCAN+rVV10 potentials and edges of a bulk crystal in our DFT code (10 atoms): 10 s on 16 vCPUs (AMD EPYC).", "HSE06 band edges of a bulk crystal in our DFT code (10 atoms): 19 s on 16 vCPUs (AMD EPYC).", "r²SCAN+rVV10 relaxation of a slab in our DFT code, 3 runs (55 to 195 atoms): 51 to 878 s each on 16 vCPUs (AMD EPYC).", "r²SCAN+rVV10 single point of a slab in our DFT code, 3 runs (55 to 195 atoms): 37 to 492 s each on 16 vCPUs (AMD EPYC)."]}